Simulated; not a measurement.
{"step": "B2* → 2 B*", "face": "NiSi(111)", "method": "r²SCAN+rVV10 single points in two plane-wave PAW programs, our DFT code and VASP 6.6.1 (at 600 eV, mostly on its GW or hard potentials, with real-space projectors and from a rough start in RPBE), on a saddle and the minima on its two sides, as rev-vdW-DF2 made them from a learned potential's path. They share the slab of 90 atoms, the k-mesh and the smearing. Both values are without spin, so that they can be compared. rev-vdW-DF2 found no moment at the saddle, though r²SCAN may have a lower, magnetic state. The minima needn't be the lowest states of the reactants and products, and a star marks what is adsorbed. This tests the programs, and says nothing of the functional's own error.", "bonded": {"before": "B to 2 Ni and 3 Si (×2)", "top": "B to 2 Ni and 3 Si; B to 3 Ni and 2 Si", "after": "B to 2 Ni and 3 Si; B to 4 Ni and 4 Si"}, "top_above_the_minimum_before_it_eV": {"our DFT code": 0.367, "VASP": 0.358, "difference": "0.009 eV, 2.5% of their mean size"}, "top_above_the_minimum_after_it_eV": {"our DFT code": 0.084, "VASP": 0.085, "difference": "0.001 eV, of values near zero"}, "run_times": ["r²SCAN+rVV10 single point on a slab in our DFT code, with a search for lower electronic states, 3 runs (92 atoms): 121 to 169 s each on 16 vCPUs (AMD EPYC)."]}